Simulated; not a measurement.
{"material": "Pm-3m KHgF₃(110) on Fm-3m ZrO₂(110)", "family": "junctions of semiconductors and insulators", "design": {"substrate": "ZrO2 Fm-3m", "film": "KHgF3", "fit": 1}, "method": "One abrupt interface between two stoichiometric slabs in vacuum, at 0 K, with the film strained to the substrate. Indices are on the axes of each space group's standard setting. Each crystal was relaxed beforehand in r²SCAN+rVV10 in VASP. The learned potential PET-MAD ranked its faces and endings, and with D3 chose the arrangement, and but for magnetic metals and some other magnets set the film's thinning and inner displacements and each slab's far face, which DFT holds as they are. r²SCAN+rVV10 in our DFT code (PAW, 480 eV, dipole correction) relaxed up to 6 Å on each side of the interface, and the same atoms of each slab alone, for up to three pairs of endings. The values are those of the pair with the highest work of separation less the cost of its two cuts, which is the potential's less what the bare slabs gain in DFT. Band edges are those of the unstrained bulk crystals in HSE06, plus any spin–orbit shift from r²SCAN in VASP, lined up by the atoms' potentials in each slab's middle, and followed to the interface along any field there.", "check_against_measurements": {"summary": "The valence offsets were compared with published measurements on 103 pairs, whatever face was measured, and the conduction offsets on 40, many of them derived from measured gaps. They were 0.91 and 0.93 eV off (root mean square). Half of the valence offsets were within 0.38 eV, but 19 missed by over 1 eV, and the worst by 3.9 eV. Sorted afterwards, those with a face that is said to be made neutral by a partly filled plane, or with a warning of a field, did no better than predicting no change, and those with a gap of over 6 eV were about 1.2 eV off. The work and the dipole are unchecked. About a fifth of the library was added after this comparison: most of its magnets, ordered alloys and semimetals, every crystal of over 24 atoms, and those with Pr, Nd or a noble gas.", "properties": {"valence offset": {"bar": "missed, with a mean error in a change of 0.92 eV, against a bar of 0.35 and 1.76 for predicting no change", "least_change_taken_as_resolved": "0.95 eV"}, "conduction offset": {"bar": "missed, with a mean error in a change of 0.70 eV, against a bar of 0.35 and 1.42 for predicting no change", "least_change_taken_as_resolved": "0.95 eV"}}}, "known_limit": "Our DFT code often warns that a k-mesh, which is shifted off Γ, lacks the crystal's symmetry. For 107 bulk crystals with that warning, the HSE06 gaps were within 0.1 eV of VASP's. Its effect on the slabs is untested.", "warnings": ["Nothing tests how far the two crystals would react in time, or whether this interface could be grown. Other faces, endings or oxygen contents can give very different values."], "caution": "Some of these results are doubtful; see the notes after them.", "substrate": {"formula": "ZrO2", "space_group": "Fm-3m", "lattice_lengths_A": [5.081, 5.081, 5.081], "face": "(110)", "cells_in_the_ending": 1, "outer_planes_before_relaxing": "ZrO₂, ZrO₂ at 1.8 Å", "on_the_relaxed_bare_face": "each element's outermost atom lies at a depth of 0.0 Å for O and 0.3 Å for Zr", "hse06_gap_eV": 5.0, "r2scan_rvv10_gap_without_spin_orbit_coupling_eV": 3.89, "spin_orbit_coupling_included": true, "bare_ionisation_energy_eV": 6.54, "bare_electron_affinity_eV": 1.54}, "film": {"formula": "KHgF3", "space_group": "Pm-3m", "lattice_lengths_A": [4.51, 4.51, 4.51], "face": "(110)", "cells_in_the_ending": 1, "outer_planes_before_relaxing": "F, KHgF at 1.6 Å (the cut goes through a plane of F₂, and leaves it partly filled, with F)", "on_the_relaxed_bare_face": "each element's outermost atom lies at a depth of 0.0 Å for F, 1.0 Å for Hg and 1.0 Å for K", "note": "The lattice lengths are the unstrained crystal's, and the bare levels the strained film's.", "hse06_gap_eV": 2.17, "r2scan_rvv10_gap_without_spin_orbit_coupling_eV": 1.03, "spin_orbit_coupling_included": true, "bare_ionisation_energy_eV": 7.2, "bare_electron_affinity_eV": 5.04}, "fit": "2 cells of KHgF₃(110) on 3 of ZrO₂(110), with [1-10] along [1-1-2], in 54.8 Å² and 169 atoms; the film is strained by −2.4% and −2.4% in the plane and +3.3% along its normal", "values": {"valence_offset_eV": 0.39, "conduction_offset_eV": -2.44, "work_of_separation_J_per_m2": 1.82, "shortest_distance_across_A": 2.03, "interface_dipole_eV": 1.06, "alignment": "straddling (type I), with the lower conduction edge in KHgF₃ and the higher valence edge in KHgF₃"}, "standard_errors": {}, "definitions": {"valence_offset_eV": "The film's valence edge less the substrate's.", "conduction_offset_eV": "The film's conduction edge less the substrate's.", "work_of_separation_J_per_m2": "The energy to part the interface into two relaxed slabs, with the film still strained.", "shortest_distance_across_A": "The shortest distance between an atom of the substrate and one of the film.", "interface_dipole_eV": "How far joining raises the film's levels against the substrate's, from where a common vacuum level puts them."}, "search": ["the learned potential PET-MAD, with D3's dispersion, relaxed 32 placings, and has a work of separation of 1.82 J/m² for this one", "ZrO₂ ends, before relaxing and in one cell of its face, in ZrO₂, ZrO₂ at 1.8 Å", "KHgF₃ ends, before relaxing and in one cell of its face, in F, KHgF at 1.6 Å (the cut goes through a plane of F₂, and leaves it partly filled, with F)"], "other_endings": [], "bonding": "shortest distance across 2.03 Å (F–Zr, the film's atom first); contacts within 1.17 times their covalent radii and 0.7 Å of both atoms' shortest: F–Zr 5.5 per nm² at 2.03–2.09 Å, Hg–O 3.7 per nm² at 2.06–2.12 Å, K–O 3.7 per nm² at 2.85–3.02 Å", "structure": {"cell_A": [[3.593, 5.081, 0.0], [-7.185, 5.081, 0.0], [0.0, 0.0, 53.76]], "symbols": "Zr O O Zr O O Zr O O Zr O O Zr O O Zr O O Zr O O Zr O O Zr O O Zr O O Zr O O Zr O O Zr O O Zr O O Zr O O Zr O O Zr O O Zr O O Zr O O Zr O O Zr O O Zr O O Zr O O Zr O O Zr O O Zr O O Zr O O Zr O O Zr O O Zr O O Zr O O Zr O O Zr O O F K Hg F F F K Hg F F F K Hg F F F K Hg F F F K Hg F F F K Hg F F F K Hg F F F K Hg F F F K Hg F F F K Hg F F F K Hg F F F K Hg F F F K Hg F F F K Hg F F", "substrate_atoms": 99, "positions_from_the_learned_potential_A": [[-3.59, 5.08, 6.78], [-1.8, 6.31, 6.52], [-5.39, 3.86, 6.52], [-1.79, 7.62, 8.17], [-3.59, 8.88, 8.36], [-3.59, 6.35, 8.36], [-3.59, 5.08, 10.22], [-1.8, 6.35, 10.15], [-5.39, 3.82, 10.15], [-1.8, 7.62, 11.94], [-3.59, 8.89, 11.94], [-3.59, 6.35, 11.94], [-3.59, 5.08, 13.73], [-1.8, 6.35, 13.73], [-5.39, 3.81, 13.73], [-1.8, 7.62, 15.53], [-3.59, 8.89, 15.53], [-3.59, 6.35, 15.53], [-3.59, 5.08, 17.33], [-1.8, 6.35, 17.33], [-5.39, 3.81, 17.33], [-1.8, 7.62, 19.12], [-3.59, 8.89, 19.12], [-3.59, 6.35, 19.12], [-3.64, 5.07, 20.88], [-1.73, 6.42, 20.96], [-5.39, 3.89, 20.82], [-1.76, 7.53, 22.81], [-3.44, 8.84, 22.74], [-3.58, 6.33, 22.66], [-3.57, 5.15, 24.35], [-1.75, 6.31, 24.45], [-5.34, 3.83, 24.76], [-3.59, 10.16, 6.78], [-5.39, 6.31, 6.52], [1.8, 3.86, 6.52], [-5.39, 7.62, 8.17], [0.0, 3.8, 8.36], [0.0, 1.27, 8.36], [3.59, 5.08, 10.22], [-5.39, 6.35, 10.15], [1.8, 3.82, 10.15], [1.8, 2.54, 11.94], [0.0, 3.81, 11.94], [-0.0, 1.27, 11.94], [0.0, 0.0, 13.73], [-5.39, 6.35, 13.73], [1.8, 3.81, 13.73], [1.8, 2.54, 15.53], [0.0, 3.81, 15.53], [-0.0, 1.27, 15.53], [0.0, 0.0, 17.33], [-5.39, 6.35, 17.33], [1.8, 3.81, 17.33], [1.8, 2.54, 19.12], [0.0, 3.81, 19.12], [-0.0, 1.27, 19.12], [0.0, 0.01, 20.89], [-5.43, 6.41, 20.94], [1.83, 3.87, 20.94], [-5.38, 7.62, 22.81], [-0.0, 3.74, 22.68], [-0.17, 1.23, 22.74], [-3.57, 10.13, 24.4], [-5.43, 6.31, 24.38], [1.84, 3.86, 24.4], [0.0, 5.08, 6.78], [1.8, 6.31, 6.52], [-1.8, 3.86, 6.52], [-1.79, 2.54, 8.17], [-3.59, 3.8, 8.36], [0.0, 6.35, 8.36], [-0.0, 5.08, 10.22], [-1.8, 1.27, 10.15], [-1.8, 3.82, 10.15], [-1.8, 2.54, 11.94], [-3.59, 3.81, 11.94], [-0.0, 6.35, 11.94], [-0.0, 5.08, 13.73], [-1.8, 1.27, 13.73], [-1.8, 3.81, 13.73], [-1.8, 2.54, 15.53], [-3.59, 3.81, 15.53], [-0.0, 6.35, 15.53], [-0.0, 5.08, 17.33], [1.8, 6.35, 17.33], [-1.8, 3.81, 17.33], [-1.8, 2.54, 19.12], [-3.59, 3.81, 19.12], [-0.0, 6.35, 19.12], [0.04, 5.11, 20.88], [-1.81, 1.32, 20.85], [-1.83, 3.87, 20.96], [-1.83, 2.6, 22.76], [-3.72, 3.78, 22.7], [0.14, 6.29, 22.74], [-0.03, 4.96, 24.38], [1.76, 6.32, 24.8], [-1.86, 3.83, 24.44], [-0.58, 2.98, 47.24], [-5.31, 7.71, 46.38], [-1.71, 1.38, 46.44], [-3.82, 9.82, 46.75], [0.78, 4.9, 45.33], [-1.17, 2.19, 44.29], [0.03, 0.07, 42.98], [0.05, 3.89, 43.38], [2.08, 2.94, 43.34], [-0.8, 2.67, 41.65], [1.0, 5.21, 41.65], [-5.29, 7.75, 40.01], [-1.7, 1.4, 40.01], [-7.09, 5.21, 40.01], [1.0, 5.21, 38.36], [-0.8, 2.67, 38.36], [-7.09, 5.21, 36.71], [0.1, 3.94, 36.71], [-5.29, 7.75, 36.71], [-0.8, 2.67, 35.06], [1.0, 5.21, 35.06], [-5.29, 7.75, 33.41], [-1.7, 1.4, 33.41], [-7.09, 5.21, 33.41], [1.0, 5.21, 31.77], [-0.8, 2.67, 31.77], [-3.38, 10.01, 30.13], [0.21, 3.87, 30.12], [-5.71, 7.11, 29.69], [-1.24, 2.66, 28.58], [1.57, 4.87, 28.72], [1.86, 2.7, 27.07], [-1.8, 1.75, 26.79], [-7.13, 5.05, 26.49], [0.02, 4.51, 26.35], [-4.17, 5.52, 47.24], [-1.72, 5.17, 46.38], [-5.3, 3.92, 46.44], [-0.23, 7.28, 46.75], [-2.81, 7.44, 45.33], [-4.77, 4.73, 44.29], [-3.56, 2.61, 42.98], [-3.54, 6.43, 43.38], [-1.51, 5.48, 43.34], [-4.39, 5.21, 41.65], [-2.6, 7.75, 41.65], [-1.7, 5.21, 40.01], [-5.29, 3.94, 40.01], [-3.49, 2.67, 40.01], [-2.6, 7.75, 38.36], [-4.39, 5.21, 38.36], [-3.49, 2.67, 36.71], [-3.49, 6.48, 36.71], [-1.7, 5.21, 36.71], [-4.39, 5.21, 35.06], [-2.6, 7.75, 35.06], [-1.7, 5.21, 33.41], [-5.29, 3.94, 33.41], [-3.49, 2.67, 33.41], [-2.6, 7.75, 31.77], [-4.39, 5.21, 31.77], [-3.45, 2.56, 30.44], [-3.6, 6.41, 30.11], [-1.64, 5.24, 30.46], [-4.41, 4.55, 28.81], [-3.05, 7.76, 28.42], [-1.85, 5.11, 27.87], [-1.55, 8.57, 26.88], [-0.27, 7.06, 27.87], [-3.68, 5.61, 26.33]], "relaxed_positions_A": [[-3.59, 5.08, 6.78], [-1.8, 6.31, 6.52], [-5.39, 3.86, 6.52], [-1.79, 7.62, 8.17], [-3.59, 8.88, 8.36], [-3.59, 6.35, 8.36], [-3.59, 5.08, 10.22], [-1.8, 6.35, 10.15], [-5.39, 3.82, 10.15], [-1.8, 7.62, 11.94], [-3.59, 8.89, 11.94], [-3.59, 6.35, 11.94], [-3.59, 5.08, 13.73], [-1.8, 6.35, 13.73], [-5.39, 3.81, 13.73], [-1.8, 7.62, 15.53], [-3.59, 8.89, 15.53], [-3.59, 6.35, 15.53], [-3.59, 5.08, 17.33], [-1.8, 6.35, 17.33], [-5.39, 3.81, 17.33], [-1.8, 7.62, 19.12], [-3.59, 8.89, 19.12], [-3.59, 6.35, 19.12], [-3.65, 5.07, 20.88], [-1.71, 6.48, 20.97], [-5.4, 3.95, 20.81], [-1.75, 7.51, 22.87], [-3.44, 8.81, 22.76], [-3.55, 6.3, 22.67], [-3.57, 5.12, 24.35], [-1.74, 6.3, 24.51], [-5.34, 3.81, 24.78], [-3.59, 10.16, 6.78], [-5.39, 6.31, 6.52], [1.8, 3.86, 6.52], [-5.39, 7.62, 8.17], [0.0, 3.8, 8.36], [0.0, 1.27, 8.36], [3.59, 5.08, 10.22], [-5.39, 6.35, 10.15], [1.8, 3.82, 10.15], [1.8, 2.54, 11.94], [0.0, 3.81, 11.94], [0.0, 1.27, 11.94], [0.0, 0.0, 13.73], [-5.39, 6.35, 13.73], [1.8, 3.81, 13.73], [1.8, 2.54, 15.53], [0.0, 3.81, 15.53], [0.0, 1.27, 15.53], [0.0, 0.0, 17.33], [-5.39, 6.35, 17.33], [1.8, 3.81, 17.33], [1.8, 2.54, 19.12], [0.0, 3.81, 19.12], [0.0, 1.27, 19.12], [0.01, 0.02, 20.9], [-5.43, 6.46, 20.96], [1.84, 3.93, 20.95], [-5.34, 7.63, 22.81], [0.01, 3.7, 22.69], [-0.23, 1.18, 22.75], [-3.58, 10.13, 24.41], [-5.43, 6.29, 24.34], [1.85, 3.84, 24.44], [0.0, 5.08, 6.78], [1.8, 6.31, 6.52], [-1.8, 3.86, 6.52], [-1.79, 2.54, 8.17], [-3.59, 3.8, 8.36], [0.0, 6.35, 8.36], [-0.0, 5.08, 10.22], [-1.8, 1.27, 10.15], [-1.8, 3.82, 10.15], [-1.8, 2.54, 11.94], [-3.59, 3.81, 11.94], [0.0, 6.35, 11.94], [0.0, 5.08, 13.73], [-1.8, 1.27, 13.73], [-1.8, 3.81, 13.73], [-1.8, 2.54, 15.53], [-3.59, 3.81, 15.53], [0.0, 6.35, 15.53], [0.0, 5.08, 17.33], [1.8, 6.35, 17.33], [-1.8, 3.81, 17.33], [-1.8, 2.54, 19.12], [-3.59, 3.81, 19.12], [0.0, 6.35, 19.12], [0.04, 5.13, 20.89], [-1.83, 1.39, 20.86], [-1.83, 3.92, 20.98], [-1.83, 2.6, 22.75], [-3.72, 3.76, 22.7], [0.14, 6.26, 22.78], [-0.02, 4.93, 24.39], [1.76, 6.29, 24.87], [-1.86, 3.81, 24.45], [-0.59, 2.95, 47.17], [-5.33, 7.68, 46.31], [-1.73, 1.35, 46.37], [-3.83, 9.79, 46.68], [0.77, 4.87, 45.26], [-1.19, 2.16, 44.22], [0.01, 0.04, 42.91], [0.04, 3.86, 43.31], [2.06, 2.91, 43.27], [-0.81, 2.64, 41.58], [0.98, 5.18, 41.58], [-5.3, 7.72, 39.94], [-1.71, 1.37, 39.94], [-7.1, 5.18, 39.94], [0.98, 5.18, 38.29], [-0.81, 2.64, 38.29], [-7.1, 5.18, 36.64], [0.08, 3.91, 36.64], [-5.3, 7.72, 36.64], [-0.81, 2.64, 34.99], [0.98, 5.18, 34.99], [-5.3, 7.72, 33.34], [-1.71, 1.37, 33.34], [-7.1, 5.18, 33.34], [0.98, 5.18, 31.7], [-0.81, 2.64, 31.7], [-3.34, 9.99, 30.02], [0.19, 3.86, 30.05], [-5.7, 7.14, 29.65], [-1.31, 2.6, 28.66], [1.6, 4.85, 28.65], [1.85, 2.61, 27.01], [-1.86, 1.6, 26.89], [-7.06, 5.09, 26.5], [0.03, 4.5, 26.37], [-4.18, 5.49, 47.17], [-1.74, 5.14, 46.31], [-5.32, 3.89, 46.37], [-0.24, 7.25, 46.68], [-2.82, 7.41, 45.26], [-4.78, 4.7, 44.22], [-3.58, 2.58, 42.91], [-3.55, 6.4, 43.31], [-1.53, 5.45, 43.27], [-4.41, 5.18, 41.58], [-2.61, 7.72, 41.58], [-1.71, 5.18, 39.94], [-5.3, 3.91, 39.94], [-3.51, 2.64, 39.94], [-2.61, 7.72, 38.29], [-4.41, 5.18, 38.29], [-3.51, 2.64, 36.64], [-3.51, 6.45, 36.64], [-1.71, 5.18, 36.64], [-4.41, 5.18, 34.99], [-2.61, 7.72, 34.99], [-1.71, 5.18, 33.34], [-5.3, 3.91, 33.34], [-3.51, 2.64, 33.34], [-2.61, 7.72, 31.7], [-4.41, 5.18, 31.7], [-3.44, 2.57, 30.46], [-3.59, 6.38, 30.05], [-1.66, 5.18, 30.43], [-4.43, 4.52, 28.8], [-3.09, 7.76, 28.38], [-1.9, 5.0, 27.83], [-1.53, 8.45, 26.84], [-0.35, 6.99, 27.98], [-3.74, 5.56, 26.32]], "largest_force_eV_per_A": 0.037}, "notes_on_the_results": {"warnings": ["KHgF₃'s bare levels, and so the dipole, are those of its partly filled plane, and may be far from a real surface's. So may the line-up, where the crystals hardly bond.", "The joined cell has rearranged, moving an atom of F in KHgF₃ by 2.4 Å, and another search could end elsewhere.", "Alone, the slab of KHgF₃ has rearranged, moving an atom of F by 2.5 Å, much as in the joined cell. Its bare levels are that slab's, and the work is measured against it."]}, "run_times": ["structure search with the learned potential PET-MAD and D3 (169 atoms): 443 s on 16 vCPUs (AMD EPYC).", "r²SCAN+rVV10 potentials and edges of a bulk crystal in our DFT code, 2 runs (3 to 5 atoms): 3 to 4 s each on 16 vCPUs (AMD EPYC).", "HSE06 band edges of a bulk crystal in our DFT code, 2 runs (3 to 5 atoms): 7 to 11 s each on 16 vCPUs (Intel Xeon).", "r²SCAN+rVV10 relaxation of a slab in our DFT code, 3 runs (70 to 169 atoms): 72 to 1,528 s each on 16 vCPUs (AMD EPYC, Intel Xeon).", "r²SCAN+rVV10 single point of a slab in our DFT code, 3 runs (70 to 169 atoms): 71 to 285 s each on 16 vCPUs (Intel Xeon)."]}